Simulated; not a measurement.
{"formula": "KLiZn2O3", "space_group": "P4_2/mnm", "property": "Bader charges", "method": {"name": "r²SCAN, with Bader's analysis of the density", "program": "our DFT code", "known_error": "In our tests on over 100 crystals, our DFT code's and VASP's mean charges of an element differed by 0.01 e in the median, and by about 0.3 e at most, in perchlorates, where our DFT code's match a calculation with all the electrons."}, "notes": ["Sites are numbered by element in the order of the structure's list, and are given only where an element's atoms differ by 0.05 e or more.", "A Bader charge is not an oxidation state: in a salt it's usually smaller, and in an alloy it also counts how the atoms share the space.", "Our own script averages the atoms' charges, and gives any maximum of the density on a bond between two like atoms of a non-metal or metalloid to those atoms.", "The remaining notes are on the crystal's structure and ground state.", "The gap of an oxide of Zn, Cd, In or tetravalent Sn in r²SCAN is often half the real one."], "structure": {"cell": {"a": 10.176, "c": 3.368}, "sites": [["K", "4f", 0.1079, 0.1079, 0], ["Li", "4g", 0.1988, 0.8012, 0], ["Zn", "8i", 0.1745, 0.4277, 0], ["O", "4f", 0.3654, 0.3654, 0], ["O", "8i", 0.1583, 0.6163, 0]], "relaxed_in": "r²SCAN", "starting_structure": "a guess, made by putting other elements into another crystal's structure, and relaxing or resizing it with learned potentials"}, "values": {"mean_charges_e": {"K": 0.83, "Li": 0.87, "Zn": 1.22, "O": -1.38}, "charges_of_unlike_sites_e": {"O1": -1.45, "O2": -1.35}, "mean_basin_volumes_Å3": {"K": 18.0, "Li": 2.6, "Zn": 10.9, "O": 14.9}}, "ground_state": {"method": "r²SCAN", "program": "our DFT code", "energy_above_hull_meV_per_atom": 0, "magnetic_order": "none"}, "run_times": {"this_property": ["Our DFT code, r²SCAN single point with Bader charges (28 atoms, 108 k-points): 44 s on 4 vCPUs (Intel Xeon)."]}}